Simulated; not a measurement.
{"film": "IrAl", "about": "The clean faces of a conductor for atomic layer deposition.", "method": "Plane-wave PAW DFT, with no Hubbard U or spin–orbit coupling. rev-vdW-DF2 made the structures, and the other functionals are single points on those. Each energy had a search for lower electronic states, and is extrapolated to no smearing. optB88-vdW is close kin to rev-vdW-DF2, so their agreement shows little, and RPBE has no dispersion, which leaves layered and molecular crystals strained or unbound. Each slab is at least 12 Å thick, with the same ending on both sides and its middle held, and was shaken and relaxed in the face's smallest cell, so no larger reconstruction was searched. optB88-vdW and RPBE have spin on a slab only where rev-vdW-DF2 found a moment. Only up to nine faces with the smallest cells were tried, and none whose two sides can't be alike. Surface energies are at the middle of the range of chemical potentials, whose limits are where the film lies beside its neighbours among the solids that were calculated, by each functional's static energies. The indices are those of a cell with sides of 3.006, 3.006 and 3.006 Å.", "lab_check": "These surface energies and work functions haven't been checked against measurements.", "crystal_in_rev-vdW-DF2": {"space_group": "Pm-3m (221)", "cell_of_the_indices": {"a_Å": 3.006, "b_Å": 3.006, "c_Å": 3.006, "alpha": 90.0, "beta": 90.0, "gamma": 90.0}}, "Al-poor_and_rich_neighbours": {"rev-vdW-DF2": ["Ir", "IrAl3"], "r²SCAN+rVV10": ["Ir", "IrAl3"], "optB88-vdW": ["Ir", "IrAl3"], "RPBE": ["Ir", "IrAl3"]}, "faces": [{"face": "(110)", "outer_planes_as_cut_with_their_depths_in_Å": "AlIr 0.0; AlIr 2.1; AlIr 4.3; AlIr 6.4", "cell_in_Å²": 12.8, "surface_energy_in_J/m²": {"rev-vdW-DF2": 1.97, "r²SCAN+rVV10": 2.31, "optB88-vdW": 1.79, "RPBE": 1.57}, "work_function_in_eV": {"rev-vdW-DF2": 5.17, "r²SCAN+rVV10": 5.14, "optB88-vdW": 5.18, "RPBE": 4.87}, "largest_move_in_rev-vdW-DF2_in_Å": 0.15}, {"face": "(111), ending 1", "outer_planes_as_cut_with_their_depths_in_Å": "Al 0.0; Ir 0.9; Al 1.7; Ir 2.6", "cell_in_Å²": 15.7, "surface_energy_in_J/m²": {"rev-vdW-DF2": 1.99, "r²SCAN+rVV10": 2.34, "optB88-vdW": 1.83, "RPBE": 1.7}, "rev-vdW-DF2_at_the_Al-poor_and_rich_limits": [2.36, 1.61], "work_function_in_eV": {"rev-vdW-DF2": 4.76, "r²SCAN+rVV10": 4.78, "optB88-vdW": 4.77, "RPBE": 4.51}, "largest_move_in_rev-vdW-DF2_in_Å": 0.17}, {"face": "(210), ending 1", "outer_planes_as_cut_with_their_depths_in_Å": "Al 0.0; Ir 0.7; Al 1.3; Ir 2.0", "cell_in_Å²": 20.2, "surface_energy_in_J/m²": {"rev-vdW-DF2": 2.11, "r²SCAN+rVV10": 2.4, "optB88-vdW": 1.96, "RPBE": 1.79}, "rev-vdW-DF2_at_the_Al-poor_and_rich_limits": [2.4, 1.81], "work_function_in_eV": {"rev-vdW-DF2": 4.3, "r²SCAN+rVV10": 4.21, "optB88-vdW": 4.31, "RPBE": 4.01}, "largest_move_in_rev-vdW-DF2_in_Å": 0.2}, {"face": "(211)", "outer_planes_as_cut_with_their_depths_in_Å": "AlIr 0.0; AlIr 1.2; AlIr 2.5; AlIr 3.7", "cell_in_Å²": 22.1, "surface_energy_in_J/m²": {"rev-vdW-DF2": 2.35, "r²SCAN+rVV10": 2.72, "optB88-vdW": 2.16, "RPBE": 1.96}, "work_function_in_eV": {"rev-vdW-DF2": 4.8, "r²SCAN+rVV10": 4.68, "optB88-vdW": 4.81, "RPBE": 4.47}, "largest_move_in_rev-vdW-DF2_in_Å": 0.21}, {"face": "(100), ending 1", "outer_planes_as_cut_with_their_depths_in_Å": "Al 0.0; Ir 1.5; Al 3.0; Ir 4.5", "cell_in_Å²": 9.0, "surface_energy_in_J/m²": {"rev-vdW-DF2": 2.72, "r²SCAN+rVV10": 3.02, "optB88-vdW": 2.6, "RPBE": 2.39}, "rev-vdW-DF2_at_the_Al-poor_and_rich_limits": [3.37, 2.06], "work_function_in_eV": {"rev-vdW-DF2": 4.53, "r²SCAN+rVV10": 4.29, "optB88-vdW": 4.54, "RPBE": 4.21}, "largest_move_in_rev-vdW-DF2_in_Å": 0.13, "largest_moment_in_rev-vdW-DF2_in_μB": 0.12, "magnetic_in": ["rev-vdW-DF2", "r²SCAN+rVV10", "optB88-vdW", "RPBE"]}, {"face": "(210), ending 2", "outer_planes_as_cut_with_their_depths_in_Å": "Ir 0.0; Al 0.7; Ir 1.3; Al 2.0", "cell_in_Å²": 20.2, "surface_energy_in_J/m²": {"rev-vdW-DF2": 2.82, "r²SCAN+rVV10": 3.19, "optB88-vdW": 2.6, "RPBE": 2.34}, "rev-vdW-DF2_at_the_Al-poor_and_rich_limits": [2.52, 3.11], "work_function_in_eV": {"rev-vdW-DF2": 4.84, "r²SCAN+rVV10": 4.66, "optB88-vdW": 4.85, "RPBE": 4.46}, "largest_move_in_rev-vdW-DF2_in_Å": 0.22}, {"face": "(111), ending 2", "outer_planes_as_cut_with_their_depths_in_Å": "Ir 0.0; Al 0.9; Ir 1.7; Al 2.6", "cell_in_Å²": 15.7, "surface_energy_in_J/m²": {"rev-vdW-DF2": 2.97, "r²SCAN+rVV10": 3.38, "optB88-vdW": 2.74, "RPBE": 2.5}, "rev-vdW-DF2_at_the_Al-poor_and_rich_limits": [2.59, 3.35], "work_function_in_eV": {"rev-vdW-DF2": 5.08, "r²SCAN+rVV10": 4.92, "optB88-vdW": 5.09, "RPBE": 4.69}, "largest_move_in_rev-vdW-DF2_in_Å": 0.22}, {"face": "(100), ending 2", "outer_planes_as_cut_with_their_depths_in_Å": "Ir 0.0; Al 1.5; Ir 3.0; Al 4.5", "cell_in_Å²": 9.0, "surface_energy_in_J/m²": {"rev-vdW-DF2": 3.56, "r²SCAN+rVV10": 3.94, "optB88-vdW": 3.31, "RPBE": 3.02}, "rev-vdW-DF2_at_the_Al-poor_and_rich_limits": [2.91, 4.22], "work_function_in_eV": {"rev-vdW-DF2": 5.15, "r²SCAN+rVV10": 4.84, "optB88-vdW": 5.17, "RPBE": 4.66}, "largest_move_in_rev-vdW-DF2_in_Å": 0.16}], "lowest": {"rev-vdW-DF2": "(110)", "r²SCAN+rVV10": "(110)", "optB88-vdW": "(110)", "RPBE": "(110)"}, "lowest_slab_in_rev-vdW-DF2": {"cell": {"a_Å": 3.006, "b_Å": 4.252, "c_Å": 26.0, "alpha": 90.0, "beta": 90.0, "gamma": 90.0}, "fractional_positions": "Al 0.9998 0.9997 0.2250; Ir 0.4998 0.4997 0.2346; Al 0.9999 0.4998 0.3112; Ir 0.4999 0.9998 0.3149; Al 0.9999 0.9999 0.3938; Ir 0.4999 0.4999 0.3951; Al 0.0000 0.5000 0.4760; Ir 0.5000 0.0000 0.4760; Al 0.9999 0.9999 0.5583; Ir 0.4999 0.5000 0.5570; Al 0.9998 0.5000 0.6409; Ir 0.4998 0.0000 0.6372; Al 0.9997 0.9999 0.7272; Ir 0.4998 0.4998 0.7175"}, "run_times": ["rev-vdW-DF2 relaxation of a slab, 8 runs (9 to 22 atoms): 10 to 29 s each on 16 vCPUs (AMD EPYC).", "rev-vdW-DF2 single point, with a search for lower electronic states, 8 runs (9 to 22 atoms): 23 to 59 s each on 16 vCPUs (AMD EPYC).", "r²SCAN+rVV10 single point, with a search for lower electronic states, 8 runs (9 to 22 atoms): 44 to 132 s each on 16 vCPUs (AMD EPYC).", "optB88-vdW single point, with a search for lower electronic states, 8 runs (9 to 22 atoms): 7 to 39 s each on 16 vCPUs (AMD EPYC).", "RPBE single point, with a search for lower electronic states, 8 runs (9 to 22 atoms): 5 to 30 s each on 16 vCPUs (AMD EPYC)."]}